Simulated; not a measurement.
{"step": "H2O2* → 2 OH*", "face": "Cu(111)", "method": "r²SCAN+rVV10 single points in two plane-wave PAW programs, our DFT code and VASP 6.6.1 (at 600 eV, mostly on its GW or hard potentials, with real-space projectors and from a rough start in RPBE), on a saddle and the minima on its two sides, as rev-vdW-DF2 made them from a learned potential's path. They share the slab of 64 atoms, the k-mesh and the smearing. Both values are without spin, so that they can be compared. rev-vdW-DF2 found no moment at the saddle, though r²SCAN may have a lower, magnetic state. The minima needn't be the lowest states of the reactants and products, and a star marks what is adsorbed. This tests the programs, and says nothing of the functional's own error.", "bonded": {"before": "no bond to the slab", "top": "no bond to the slab", "after": "O to 3 Cu (×2)"}, "top_above_the_minimum_before_it_eV": {"our DFT code": 0.011, "VASP": 0.01, "difference": "0.001 eV, of values near zero"}, "top_above_the_minimum_after_it_eV": {"our DFT code": 3.773, "VASP": 3.772, "difference": "0.001 eV, 0.0% of their mean size"}, "run_times": ["r²SCAN+rVV10 single point on a slab in our DFT code, with a search for lower electronic states, 3 runs (68 atoms): 213 to 504 s each on 16 vCPUs (Intel Xeon)."]}